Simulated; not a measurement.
{"material": "amorphous Ge₃₀Si₈Te₄₆.₅Se₁₅.₅", "family": "chalcogenide glasses", "design": {"Ge": 30, "As": 0, "Sb": 0, "Si": 8, "Ga": 0, "chalcogens": {"Te": 75, "Se": 25}}, "nominal_atomic_percent": {"Ge": 30, "Si": 8, "Te": 46.5, "Se": 15.5}, "method": "One small cell of this glass, which a learned potential quenched from the melt. r²SCAN-D3 in the DFT code relaxed the atoms without spin, in a cell whose volume the potential had set, and HSE06 was run on the result. A gap lies between a cell's highest filled and lowest empty levels at Γ. The gap without tail states leaves about four orbitals per hundred atoms out of each band. The formation energy is from the elements' crystals, with no correction. The quench is many orders of magnitude faster than any real melt's, and the glass has no hydrogen or pores, so a deposited film may be denser or lighter. This composition may crystallise or unmix when it is really melted. In tests r²SCAN-D3 lowered the potential's resting cells by 20 to 75 meV/atom, so the potential's structures are approximate.", "check_against_measurements": "None of these values has been checked against measurements.", "atoms_in_the_cell": {"Ge": 24, "Se": 12, "Si": 6, "Te": 37}, "shows_crystalline_order": false, "formation_energy_ev_per_atom": -0.027, "r2scan_gap_ev": 0.383, "r2scan_gap_without_tail_states_ev": 1.008, "hse06_gap_ev": 0.599, "hse06_gap_without_tail_states_ev": 1.309, "relaxation": {"converged": true, "steps": 11, "energy_change_ev": -1.352, "largest_force_left_ev_per_angstrom": 0.04}, "structure_from_the_learned_potential": {"cubic_cell_side_angstrom": 13.782, "positions_angstrom": {"Ge": [[2.452, 13.51, 1.708], [8.687, 9.741, 6.521], [11.563, 3.516, 6.953], [5.874, 3.24, 0.566], [1.952, 8.59, 12.399], [11.516, 2.06, 11.345], [2.664, 6.185, 9.543], [5.731, 12.07, 4.169], [8.333, 7.89, 1.162], [2.312, 5.386, 6.014], [9.573, 6.471, 8.928], [8.753, 11.522, 12.667], [7.029, 5.105, 3.786], [3.555, 2.542, 8.447], [1.482, 11.158, 1.699], [5.582, 0.719, 0.04], [5.398, 12.748, 7.926], [13.513, 3.908, 8.545], [5.613, 8.504, 3.683], [9.464, 12.562, 10.284], [12.296, 7.091, 1.22], [5.813, 5.244, 12.664], [10.367, 6.232, 5.264], [1.952, 8.781, 2.482]], "Se": [[12.321, 4.768, 5.075], [8.183, 6.263, 12.885], [8.231, 12.958, 0.848], [6.079, 10.47, 2.442], [6.511, 0.197, 11.52], [3.339, 8.38, 4.404], [0.766, 1.271, 2.545], [7.564, 3.254, 2.237], [13.654, 7.621, 11.736], [9.183, 2.643, 13.186], [7.283, 7.428, 9.375], [6.073, 6.776, 2.055]], "Si": [[9.881, 0.689, 0.49], [12.81, 13.698, 8.162], [7.974, 8.066, 11.432], [0.036, 5.376, 12.142], [12.731, 0.048, 2.008], [7.898, 1.967, 11.366]], "Te": [[6.624, 9.942, 12.425], [3.003, 0.678, 13.132], [0.547, 6.606, 8.01], [3.8, 12.676, 10.004], [3.572, 3.759, 1.782], [0.087, 1.365, 9.952], [9.542, 1.439, 9.467], [12.052, 13.504, 13.319], [4.404, 5.167, 7.831], [9.036, 4.488, 7.021], [12.933, 11.499, 2.891], [1.548, 2.809, 6.558], [13.544, 7.788, 3.491], [6.931, 7.867, 5.83], [1.719, 11.168, 9.003], [3.726, 8.369, 10.489], [10.585, 9.832, 13.678], [11.779, 11.698, 9.328], [10.85, 8.277, 7.255], [10.728, 1.388, 2.757], [13.397, 4.67, 0.712], [2.964, 7.297, 0.597], [1.08, 10.99, 12.895], [4.489, 4.093, 4.329], [7.69, 11.391, 8.567], [11.76, 4.766, 10.746], [11.39, 0.943, 6.339], [7.936, 13.214, 4.98], [1.005, 12.771, 6.881], [2.248, 4.376, 11.427], [9.99, 6.103, 2.376], [6.523, 3.862, 10.49], [9.571, 11.091, 4.467], [10.372, 8.792, 11.09], [5.532, 1.38, 6.974], [4.561, 0.374, 3.133], [4.388, 11.114, 6.166]]}}, "structure_relaxed_by_dft": {"cubic_cell_side_angstrom": 13.782, "positions_angstrom": {"Ge": [[2.448, 13.402, 1.736], [8.667, 9.889, 6.566], [11.685, 3.51, 7.145], [5.927, 3.481, 0.594], [2.01, 8.501, 12.419], [11.503, 1.746, 11.078], [2.593, 6.198, 9.493], [5.757, 12.22, 4.133], [8.412, 8.024, 1.282], [1.926, 5.485, 5.95], [9.845, 6.425, 9.032], [9.043, 11.421, 12.664], [6.735, 4.984, 4.078], [3.499, 2.623, 8.359], [1.388, 11.074, 1.612], [5.466, 0.982, 13.776], [5.302, 12.911, 7.806], [13.718, 3.778, 8.729], [5.669, 8.596, 3.762], [9.278, 12.615, 10.199], [12.369, 7.158, 1.29], [5.925, 5.439, 12.711], [9.993, 6.055, 5.346], [2.033, 8.753, 2.461]], "Se": [[12.177, 4.895, 5.237], [8.345, 6.33, 13.074], [8.418, 12.844, 0.795], [6.152, 10.54, 2.492], [6.33, 0.261, 11.545], [3.376, 8.485, 4.425], [0.83, 1.156, 2.637], [7.474, 3.388, 2.382], [13.767, 7.42, 11.743], [9.084, 2.537, 13.087], [7.534, 7.399, 9.454], [6.206, 6.769, 2.317]], "Si": [[9.94, 0.706, 0.453], [12.611, 13.491, 7.996], [8.179, 8.062, 11.508], [0.133, 5.188, 12.301], [12.731, 0.055, 2.014], [7.767, 1.987, 11.254]], "Te": [[6.818, 9.938, 12.474], [3.017, 0.331, 13.082], [0.505, 6.728, 8.07], [3.541, 12.685, 9.724], [3.528, 3.792, 1.587], [0.029, 1.141, 9.699], [9.196, 1.419, 9.208], [12.194, 13.759, 13.257], [4.232, 5.247, 7.651], [9.081, 4.228, 7.468], [12.876, 11.422, 2.823], [1.428, 2.818, 6.516], [13.665, 7.821, 3.548], [6.95, 8.007, 5.935], [1.789, 10.864, 8.607], [3.737, 8.338, 10.463], [10.894, 9.692, 13.749], [11.488, 11.586, 9.21], [10.725, 8.274, 6.996], [10.768, 1.492, 2.705], [13.643, 4.772, 0.944], [3.341, 7.536, 0.587], [1.083, 10.896, 12.797], [4.182, 4.107, 4.208], [7.432, 11.312, 8.633], [11.795, 4.455, 11.085], [11.363, 1.01, 6.241], [7.916, 13.401, 5.042], [0.57, 12.328, 6.616], [2.348, 4.317, 11.392], [10.177, 6.301, 2.545], [6.611, 4.064, 10.52], [9.565, 11.293, 4.579], [10.595, 8.705, 11.196], [5.667, 1.555, 6.995], [4.615, 0.488, 2.984], [4.285, 11.29, 6.023]]}}, "run_times": ["a learned potential's quench at 0.5 K/ps in LAMMPS, 4 melts to a run, 4 runs (400 atoms): 4,758 to 5,033 s each on 4 vCPUs (AMD EPYC, Intel Xeon).", "a learned potential's quench of 6 small cells in LAMMPS (79 atoms): 233 s on 4 vCPUs (Intel Xeon).", "r²SCAN-D3 relaxation, 6 runs (79 to 82 atoms): 111 to 689 s each on 16 vCPUs (AMD EPYC, Intel Xeon).", "r²SCAN-D3 single point, 6 runs (79 to 82 atoms): 10 to 24 s each on 16 vCPUs (AMD EPYC, Intel Xeon).", "HSE06 single point, 6 runs (79 to 82 atoms): 31 to 88 s each on 16 vCPUs (AMD EPYC, Intel Xeon)."]}